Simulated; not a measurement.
{"formula": "La2Mn3Si5", "space_group": "P-1", "property": "orbital make-up of the electronic states", "method": {"name": "r²SCAN, with Löwdin's projections of the states", "program": "our DFT code", "known_error": "In our tests on 61 crystals, our DFT code and VASP agreed within 0.05 eV on a centre and 1 point on a share nine times in ten, but another choice of orbitals often changes a share by 10 to 60% of itself, and typically moves a centre by 0.1 eV, or by 0.3 for an early metal's d and 0.7 for a metal's p."}, "notes": ["Our DFT code projects the states on free atoms' orbitals, made orthogonal by Löwdin's method, and our own script averages over energy, so counts and shares are approximate.", "A shell's centre is the mean energy of the middle 80% of its filled states, over all its element's atoms, and its marks are the means around their 10% and 90% points. Its count includes its share of the bonds, so a formally empty shell has one too.", "Energies are from the Fermi level, and states are counted down to −12 eV, or −17 for La 5d and Si 3p. A shell may have gaps between its marks, so its centre is a mean and needn't be a level. Weight in a distant band can pull a mark far out, and the centre too.", "Densities of states are of both spins, and are converged to about 5%, except beside narrow peaks and in dips. Those at the Fermi level are averaged over about 0.1 eV, so beside a steep edge they take in its tail.", "The rest of the states lies in shells that aren't named, such as most elements' outer s, or in no orbital, as between the atoms. Most metals' empty p shells aren't projected on, so their neighbours' counts and shares take in part of that weight.", "The d shell of La is wide enough to take in part of the neighbours' states, so its weight in the filled states and at the Fermi level can be too high.", "The f shell of La is empty in the free atom, so its count is mixed in from other states, and its weight in the filled states and at the Fermi level depends much on the projection.", "The remaining notes are on the crystal's structure and ground state.", "r²SCAN can give a metal moments that are too large, or that the real one lacks, and can choose the wrong order."], "caution": "The crystal's structure or ground state is in some doubt; see the notes after the results.", "structure": {"cell": {"a": 5.811, "b": 8.43, "c": 8.431, "alpha": 94.04, "beta": 109.83, "gamma": 109.75}, "sites": [["La", "2i", 0.2375, 0.3703, 0.1042], ["La", "2i", 0.261, 0.8897, 0.6377], ["Mn", "2i", 0.1004, 0.9486, 0.2407], ["Mn", "2i", 0.2439, 0.5017, 0.4995], ["Mn", "2i", 0.4078, 0.7782, 0.0459], ["Si", "2i", 0.1613, 0.5509, 0.7657], ["Si", "2i", 0.2239, 0.0037, 0.0012], ["Si", "2i", 0.2502, 0.7135, 0.2851], ["Si", "2i", 0.2518, 0.2824, 0.7165], ["Si", "2i", 0.3445, 0.2393, 0.4478]], "relaxed_in": "r²SCAN", "starting_structure": "a guess, made by putting other elements into a known structure and scaling its cell"}, "values": {"filled_shells": {"La 5d": {"electrons_per_atom": 2.4, "centre_eV": -2.86, "lower_mark_eV": -8.0, "upper_mark_eV": -0.4}, "La 4f": {"electrons_per_atom": 0.2, "centre_eV": -1.86, "lower_mark_eV": -5.3, "upper_mark_eV": -0.2}, "Mn 3d": {"electrons_per_atom": 5.7, "centre_eV": -2.65, "lower_mark_eV": -4.3, "upper_mark_eV": -0.7}, "Si 3p": {"electrons_per_atom": 3.0, "centre_eV": -3.46, "lower_mark_eV": -7.8, "upper_mark_eV": -1.1}}, "states_at_the_fermi_level_per_eV_per_atom": 0.49, "mean_states_per_eV_per_atom_in_ranges_from_the_fermi_level": {"−1.5 to 0 eV": 0.55, "−0.3 to 0 eV": 0.57, "0 to 0.3 eV": 0.48, "0 to 1.5 eV": 0.6}, "shares_at_the_fermi_level_percent": {"Mn 3d": 45, "La 5d": 21, "Si 3p": 19, "La 4f": 3, "the rest": 12}, "states_at_the_fermi_level_per_eV_per_atom_of_its_element": {"La 5d": 0.52, "La 4f": 0.084, "Mn 3d": 0.74, "Si 3p": 0.19}}, "ground_state": {"method": "r²SCAN", "program": "our DFT code", "energy_above_hull_meV_per_atom": 78, "magnetic_order": "antiferromagnetic", "kind_of_order_is_decided_in_this_method": false}, "notes_on_the_results": {"notes": ["Within 1.5 eV of the Fermi level the density of states, per eV and atom and averaged over about 0.1 eV, is highest (0.76) at +1.10 eV. Within 1.5 eV of the Fermi level it is lowest (0.42) at −0.80 eV.", "The remaining notes are on the crystal's structure and ground state.", "The crystal's relaxation began in space group Ibam with 20 atoms in the primitive cell, and didn't keep that symmetry.", "Another structure of this formula, one built by analogy with a form of Tb₂Mn₃Si₅, in space group Pnnm, lies 17 meV per atom below the crystal.", "The magnetic order is undecided, since the lowest states are too close to rank with confidence.", "Against the structure on which the magnetic orders were first compared, the lowest one's relaxation strains the crystal by up to 1.3% and shifts atoms by up to 0.17 Å."]}, "run_times": {"this_property": ["Our DFT code, r²SCAN single point with density of states (40 atoms, 100 k-points, 567-point k-mesh for the density of states, spin-polarised): 19 min on 16 vCPUs (Intel Xeon)."]}}